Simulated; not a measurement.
{"property": "the binding of an adsorbed atom to a step, and its effect on the step's energy", "crystal": "TiN, in the rock salt structure", "terrace": "(100)", "step": "the step along [010]", "guest": "O", "series": ["Adsorbed atoms at the step along [010] on TiN(100), by the guest", "O adsorbed at steps, by the surface and its step"], "method": "Plane-wave PAW DFT in VASP 6.6.1, in r²SCAN+rVV10, PBEsol and RPBE, with the datasets N, O and Ti_pv (made for PBE), a cutoff of 500 eV and 0.3 eV of first-order Methfessel–Paxton smearing, from which the energies are extrapolated to none. In rVV10, b is 11.95. PBEsol relaxed the atoms, keeping their symmetry, until no force passed 0.020 eV/Å, with rough real-space projectors and 12 k-points in the whole zone. Each method's energy is a single point on that structure, stretched to the method's own bulk lattice, on 20 k-points in PBEsol and as dense a mesh in the others. The runs have no spin. There is no spin–orbit, zero-point or thermal term. No reconstruction was tried, though some real faces and edges have one. The slab is a (501) vicinal face of 100 atoms, about 5 layers thick with its lowest 48 atoms held, whose terraces are 10.5 Å wide. It has one guest in each 8.4 Å along the steps. All sites share that cell and k-mesh, and the single points have a dipole correction.", "definitions": "The guest was relaxed from 5 hollow, bridge and top sites in the terrace's middle, and from 14 at the step: the hollows beside its edge or its foot, which is the lower terrace's first bare row, and the edge's bridges and tops, with the bridges between edge and foot. Hollows include the threefold ones beside each N atom. Of those starts, 10 were stopped after at most 15 steps, while still moving and over 0.5 eV above the lowest at the same place. Starts that ended alike are listed once, and one that slid to a repeat of a terrace's site nearer to a step is left out, though it can lie lower. Up to three sites at each place, within 0.15 eV of its lowest, then had each method's single point. No vibrations were calculated, so some sites may be saddles. Sites under the surface, at kinks or in place of a host's atom weren't tried, and may lie lower. The binding is the lowest energy in the terrace's middle less the lowest at the step, so a positive one means that the guest gathers at steps. The ratio of occupancies is the Boltzmann factor of that alone, for dilute guests in equilibrium. The change in the step's energy is for moving one guest from the terraces to each 8.4 Å of step. Distances are PBEsol's, with the edge and the terrace's plane taken at the unrelaxed sites, and neighbours' coordinates are along the step, across it towards the lower terrace, and up from the terrace. A change in the work function is from the clean slab's, is converged only to about 0.04 eV, and is left out where a run's density hadn't settled enough for that.", "known_errors": "This method missed our check against 30 observations of whether a guest gathers at steps, which asked it to beat always guessing steps. The sign of r²SCAN+rVV10's binding was right in 27 of the 29 that it was run on, and PBEsol's and RPBE's in 28 of 30, exactly as many as by that guess. Every wrong sign was that of a binding within about 0.06 eV of zero, and r²SCAN+rVV10's for Fe in Pt compared unlike magnetic states. The test is weak: only two of the observed guests stay on terraces, several were seen as rows and not as single atoms, and it doesn't test the binding's size. Those counts are for our usual k-mesh. On a denser one, r²SCAN+rVV10's binding of S on Cu(100) goes from just under zero to 0.02 eV, which makes that sign wrong too. The cell's size is the largest numerical error that we found. In PBEsol tests of guests on Cu, Mo and Ru, terraces about 1.5 times as wide moved the binding by 0.01 to 0.12 eV, which is 5 to 40% of those over 0.1 eV. From five to seven layers, that of Cu in Mo ranged from 0.30 to 0.35 eV. From five to eight, that of In in Cu fell from 0.13 to 0.09 eV, though on a denser k-mesh only from 0.11 to 0.10. Denser meshes moved four guests' bindings by at most 0.02 eV (17%), but that of S on a thinner slab of Cu(100) from 0.03 to 0.06 eV. For 40 guests on Cu and Ag that we chose for their sensitivity to the mesh, one 1.4 times as dense each way as our usual one moved the bindings by a median of 0.03 eV and by at most 0.05 eV, and those over 0.1 eV by 4 to 30%. On Al, a mesh 1.7 times as dense each way as our usual one moved them by up to 0.05 eV, which took that of Ag from 0.25 to 0.20 eV (20%). Relaxing in each method moved those of In and O on Cu, which have no spin, by under 0.01 eV (5%). In r²SCAN+rVV10 it lowered that of Mo in Cu, whose moment differs between methods, by 0.03 eV (19%). Randomly moved starts found no lower site in four cases.", "binding_to_the_step_eV": {"r²SCAN+rVV10": 1.55, "PBEsol": 1.48, "RPBE": 1.17}, "agreement": "The methods agree on its sign, and their range is 27% of their mean.", "lowest_at_the_step": {"r²SCAN+rVV10": "site 3", "PBEsol": "site 3", "RPBE": "site 3"}, "check_of_the_k_mesh": "On the relaxations' mesh, which is about 1.5 times as coarse each way, PBEsol's binding changes by -19 meV (1%), and its energies relative to the terrace by up to 19 meV. The values' own mesh usually errs by much less.", "log10_of_the_ratio_of_the_best_step_site's_occupancy_to_the_best_terrace_site's": {"25 °C": {"r²SCAN+rVV10": 26.2, "PBEsol": 25.1, "RPBE": 19.8}, "200 °C": {"r²SCAN+rVV10": 16.5, "PBEsol": 15.8, "RPBE": 12.5}, "400 °C": {"r²SCAN+rVV10": 11.6, "PBEsol": 11.1, "RPBE": 8.8}}, "change_in_the_step's_energy_at_this_coverage_meV_per_ang": {"r²SCAN+rVV10": -183, "PBEsol": -176, "RPBE": -137}, "clean_step_energy_from_thicker_slabs_meV_per_ang": {"r²SCAN+rVV10": 243, "PBEsol": 236, "RPBE": 182}, "sites": [{"site": 1, "place": "on the terrace", "nearest_atoms": "1 Ti of the terrace at 1.66 Å", "above_the_terrace's_plane_ang": 2.16, "energy_relative_to_the_lowest_on_the_terrace_eV": {"r²SCAN+rVV10": 0.0, "PBEsol": 0.0, "RPBE": 0.0}, "change_in_the_work_function_eV": {"PBEsol": 1.08}, "neighbours_from_the_guest_ang": ["Ti 0.01 -0.01 -1.66", "N 0.01 2.07 -2.15", "N 0.01 -2.08 -2.15", "N -2.10 0.00 -2.16", "N 2.12 0.00 -2.15"]}, {"site": 2, "place": "on the terrace", "nearest_atoms": "1 N of the terrace at 1.45 Å and 2 Ti of the terrace at 2.08 to 2.10 Å", "above_the_terrace's_plane_ang": 1.22, "energy_above_this_place's_lowest_in_the_relaxations_eV": {"PBEsol": 1.81}}, {"site": 3, "place": "at the step", "nearest_atoms": "1 Ti of the foot at 1.81 Å and 1 Ti of the edge at 1.90 Å", "beyond_the_edge_ang": 1.84, "above_the_edge_ang": -0.04, "energy_relative_to_the_lowest_on_the_terrace_eV": {"r²SCAN+rVV10": -1.55, "PBEsol": -1.48, "RPBE": -1.17}, "change_in_the_work_function_eV": {"PBEsol": 0.44}, "neighbours_from_the_guest_ang": ["Ti 0.00 0.37 -1.78", "Ti 0.00 -1.90 -0.05", "N 0.00 -1.81 -2.00", "N -2.11 0.31 -2.05", "N 2.12 0.31 -2.05", "N -2.16 -2.03 0.08", "N 2.16 -2.03 0.08", "N 0.00 2.38 -2.02"]}, {"site": 4, "place": "at the step", "nearest_atoms": "1 N of the terrace at 1.46 Å, 1 Ti of the foot at 2.09 Å and 1 Ti of the terrace at 2.10 Å", "beyond_the_edge_ang": 3.69, "above_the_edge_ang": -0.86, "energy_above_this_place's_lowest_in_the_relaxations_eV": {"PBEsol": 3.24}}, {"site": 5, "place": "at the step", "nearest_atoms": "1 N of the foot at 1.46 Å, 1 Ti of the terrace at 2.08 Å and 1 Ti of the foot at 2.09 Å", "beyond_the_edge_ang": 2.73, "above_the_edge_ang": -0.87, "energy_above_this_place's_lowest_in_the_relaxations_eV": {"PBEsol": 3.34}}, {"site": 6, "place": "at the step", "nearest_atoms": "1 N of the terrace at 1.46 Å, 1 Ti of the terrace at 2.08 Å and 1 Ti of the edge at 2.09 Å", "beyond_the_edge_ang": -1.77, "above_the_edge_ang": 1.29, "energy_above_this_place's_lowest_in_the_relaxations_eV": {"PBEsol": 3.48}}, {"site": 7, "place": "at the step", "nearest_atoms": "1 N of the edge at 1.37 Å", "beyond_the_edge_ang": 0.52, "above_the_edge_ang": 1.17, "energy_above_this_place's_lowest_in_the_relaxations_eV": {"PBEsol": 3.53}}], "clean_slab_in_PBEsol": {"work_function_eV": 2.97}, "bulk_lattices_ang": {"r²SCAN+rVV10": {"a": 4.235}, "PBEsol": {"a": 4.211}, "RPBE": {"a": 4.28}}, "doubts": ["Some of these results are doubtful; see the notes after them."], "notes_on_the_results": {"doubts": ["The single points leave forces of up to 0.57 eV/Å in r²SCAN+rVV10 and 0.83 eV/Å in RPBE, so relaxing further in those methods would change the energy more than usual."]}, "run_times": ["r²SCAN+rVV10 fit of a bulk lattice, in VASP (2 atoms): 189 s on 16 vCPUs (AMD EPYC).", "PBEsol fit of a bulk lattice, in VASP (2 atoms): 48 s on 16 vCPUs (AMD EPYC).", "RPBE fit of a bulk lattice, in VASP (2 atoms): 60 s on 16 vCPUs (AMD EPYC).", "PBEsol relaxation of a slab, in VASP, 10 runs (50 to 101 atoms): 1,082 to 4,452 s each on 32 vCPUs (AMD EPYC, Intel Xeon).", "PBEsol relaxation of a slab, in VASP, which ended unfinished, 14 runs (101 atoms): 2,339 to 7,292 s each on 32 vCPUs (AMD EPYC, Intel Xeon).", "PBEsol single point of a slab, in VASP, 3 runs (100 to 101 atoms): 1,415 to 2,651 s each on 32 vCPUs (AMD EPYC).", "r²SCAN+rVV10 single point of a slab, in VASP, 2 runs (101 atoms): 2,559 to 2,705 s each on 32 vCPUs (AMD EPYC, Intel Xeon).", "RPBE single point of a slab, in VASP, 2 runs (101 atoms): 1,456 to 1,958 s each on 32 vCPUs (Intel Xeon)."]}